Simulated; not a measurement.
{"property": "how strain changes a point defect's energies", "host": "bixbyite In2O3", "formula": "In2O3", "defect": "Ni on a site of In", "symbol": "Ni_In", "method": "Plane-wave PAW DFT, in a supercell of 160 sites with one k-point away from Γ, Gaussian smearing of 0.01 eV and no symmetry, at 0 K and without vibrations, dispersion or spin–orbit coupling. Each charge starts from its own lowest site, structure and spin, which a search of many sites, rebonded shapes and random moves had found in r²SCAN and HSE06, without strain. HSE06 relaxed the atoms to 0.005 eV/Å without strain, and to 0.01 at each strain of the series. DD-r²SCAN and r²SCAN each moved the atoms again, without strain. Each method has its own lattice and elastic constants, and its cutoff's middle is 510 eV in HSE06, 570 eV in DD-r²SCAN and 570 eV in r²SCAN. DD-r²SCAN is a dielectric-dependent global hybrid on r²SCAN, whose 23.2% of exact exchange is the inverse of r²SCAN's optical permittivity. Each relaxed cell was searched for lower electronic states, with an open shell's net spin held. A strained one starts from the unstrained structure and magnetic order, so another form may come lower under strain. Dipoles come from the stress less the perfect supercell's, averaged over the defect's own symmetry. Charged formation energies have Kumagai and Oba's correction, with r²SCAN's static permittivity and its slope in the strain. Their dipoles take the band edge's own slope, in place of the program's estimated offset.", "known_error": "Against measurements, and as a share of their mean size, HSE06 missed the volumes of 12 dopants in Si, Ge, GaAs and diamond by 20% on average, the pressure shifts of 16 levels in Si, Ge, GaAs and InP by 19%, and the traceless dipoles of 6 defects in Si and diamond by 26%, with every clear sign right. Most of those levels' shifts are largely the band's own. No other host was checked, and so no oxide or nitride.", "definitions": "Strain and stress are positive in tension. The conventional cell's a lies along x and its b in the plane of x and y, and tensors are listed as xx, yy, zz, yz, xz and xy. The elastic dipole is minus the formation energy's slope in the strain, with the atoms' chemical potentials fixed. The relaxation volume is that energy's slope in the pressure, where 1 Å³ is 6.24 meV/GPa. It's the crystal's change of volume at a fixed number of sites. An atom's listed neighbours are only its nearest, and may leave out bonds that are over about a tenth longer. A charged defect's values depend on where its electrons go, and have the Fermi level tied to the valence band's top unless they name the conduction band. Where a strain splits either edge, dipoles and slopes take its mean, while the series takes the highest valence state and the lowest conduction one. Under biaxial strain the crystal is a film on the named plane with a free face, and under uniaxial stress a bar along the named direction with free sides, both by linear elasticity. Slopes are for the printed orientation under each equivalent plane or direction. The series takes at each sign the one that lowers the energy most, as if the defect could turn. Each charge is oriented and turned by itself, so the difference of two charges' printed slopes needn't be a level's. The values hold only for the printed form and its copies under the host's symmetry. Any form on an unlike site or along an unlike bond wasn't strained, though it can lie close in energy and have slopes of the other sign.", "notes": ["All the methods share a supercell and k-point that needn't have the host's symmetry. Where an unpaired electron has nearly equal orbitals to choose from, that can pick one or turn the dipole."], "host_crystal": {"space_group": "Ia-3", "a_b_c_Å": {"HSE06": [10.139, 10.139, 10.139], "DD-r²SCAN": [10.079, 10.079, 10.079], "r²SCAN": [10.157, 10.157, 10.157]}, "volume_per_atom_Å3": {"HSE06": 13.03, "DD-r²SCAN": 12.8, "r²SCAN": 13.1}, "bulk_modulus_GPa": {"HSE06": 171, "DD-r²SCAN": 186, "r²SCAN": 169}, "elastic_constants_in_HSE06_GPa": {"C11": 260, "C12": 127, "C44": 67}, "band_gap_eV": {"HSE06": 2.64, "DD-r²SCAN": 3.67, "r²SCAN": 1.67}, "gap_under_pressure_meV_per_GPa": {"HSE06": 37.1, "DD-r²SCAN": 35.6, "r²SCAN": 33.7}, "dipole_to_add_per_unit_charge_for_the_conduction_band_in_HSE06_eV": [6.3, 6.3, 6.3, 0.0, 0.0, 0.0]}, "states": [{"charge": 1, "net_spin_μB": 0, "structure_in_HSE06": {"point_group_within_0.1_Å": "-3", "in_words": "One Ni has 6 O at 1.93 Å, and lies on a site of In, which in the perfect crystal has 6 neighbours at a mean 2.18 Å.", "nearest_atoms_Å": ["Ni 0.00 0.00 0.00", "O -1.24 -1.25 -0.79", "O 0.79 -1.24 1.25", "O -0.79 1.24 -1.25", "O -1.25 0.79 1.24", "O 1.24 1.25 0.79", "O 1.25 -0.79 -1.24"]}, "Bader_charges_and_volumes_in_HSE06": "Ni +1.59 e and 7.3 Å³; the perfect host's In +1.97 e and 12.1 Å³; the perfect host's O -1.32 e and 13.6 Å³", "elastic_dipole_eV": {"HSE06": [-13.4, -13.4, -13.4, -1.4, -1.4, 1.4], "DD-r²SCAN": [-14.6, -14.6, -14.6, -1.4, -1.4, 1.4], "r²SCAN": [-12.8, -12.8, -12.8, -1.1, -1.1, 1.1]}, "relaxation_volume_Å3": {"HSE06": -12.6, "DD-r²SCAN": -12.5, "r²SCAN": -12.1}, "relaxation_volume_with_the_Fermi_level_at_the_conduction_band_Å3": {"HSE06": -6.6, "DD-r²SCAN": -6.8, "r²SCAN": -6.7}, "slopes_of_the_formation_energy": {"meV_per_%_of_biaxial_strain": {"(0 0 1), (0 1 0), (1 0 0)": {"HSE06": 137, "DD-r²SCAN": 144, "r²SCAN": 128}}, "meV_per_%_of_strain_under_uniaxial_stress": {"[1 1 0], [1 0 -1], [0 1 -1]": {"HSE06": 28, "DD-r²SCAN": 32, "r²SCAN": 29}, "[1 -1 0], [1 0 1], [0 1 1]": {"HSE06": 65, "DD-r²SCAN": 68, "r²SCAN": 58}}}}, {"charge": 0, "net_spin_μB": 1, "structure_in_HSE06": {"point_group_within_0.04_Å": "-1", "in_words": "One Ni has 4 O at 1.96 Å and 2 O at 2.17 Å, and lies on a site of In, which in the perfect crystal has 6 neighbours at a mean 2.18 Å. The largest moments, in μB, are 0.99 on Ni.", "nearest_atoms_Å": ["Ni 0.00 0.00 0.00", "O 0.83 -1.23 1.28", "O -0.83 1.23 -1.28", "O -1.26 0.82 1.26", "O 1.26 -0.82 -1.26", "O -1.36 -1.41 -0.94", "O 1.36 1.41 0.94"]}, "Bader_charges_and_volumes_in_HSE06": "Ni +1.51 e and 8.3 Å³", "elastic_dipole_eV": {"HSE06": [-9.4, -11.9, -9.6, 0.2, 0.5, 2.9], "DD-r²SCAN": [-9.9, -12.4, -10.0, 0.3, 0.4, 2.8], "r²SCAN": [-9.4, -11.7, -9.6, 0.3, 0.5, 2.4]}, "relaxation_volume_Å3": {"HSE06": -9.7, "DD-r²SCAN": -9.3, "r²SCAN": -9.7}, "slopes_of_the_formation_energy": {"meV_per_%_of_biaxial_strain": {"(0 0 1)": {"HSE06": 120, "DD-r²SCAN": 123, "r²SCAN": 116}, "(0 1 0)": {"HSE06": 74, "DD-r²SCAN": 74, "r²SCAN": 73}, "(1 0 0)": {"HSE06": 123, "DD-r²SCAN": 124, "r²SCAN": 119}}, "meV_per_%_of_strain_under_uniaxial_stress": {"[1 1 0]": {"HSE06": 3, "DD-r²SCAN": 5, "r²SCAN": 7}, "[1 -1 0]": {"HSE06": 78, "DD-r²SCAN": 79, "r²SCAN": 72}, "[1 0 -1]": {"HSE06": 32, "DD-r²SCAN": 31, "r²SCAN": 31}, "[1 0 1]": {"HSE06": 18, "DD-r²SCAN": 20, "r²SCAN": 18}, "[0 1 -1]": {"HSE06": 44, "DD-r²SCAN": 47, "r²SCAN": 45}, "[0 1 1]": {"HSE06": 39, "DD-r²SCAN": 39, "r²SCAN": 36}}}}, {"charge": -1, "net_spin_μB": 2, "structure_in_HSE06": {"point_group_within_0.04_Å": "-3", "in_words": "One Ni has 6 O at 2.15 Å, and lies on a site of In, which in the perfect crystal has 6 neighbours at a mean 2.18 Å. The largest moments, in μB, are 1.74 on Ni.", "nearest_atoms_Å": ["Ni 0.00 0.00 0.00", "O -1.33 -1.39 -0.94", "O 0.94 -1.33 1.39", "O -0.94 1.33 -1.39", "O -1.39 0.94 1.33", "O 1.33 1.39 0.94", "O 1.39 -0.94 -1.33"]}, "Bader_charges_and_volumes_in_HSE06": "Ni +1.35 e and 9.8 Å³", "elastic_dipole_eV": {"HSE06": [-5.1, -5.1, -5.1, -0.2, -0.2, 0.2], "DD-r²SCAN": [-5.4, -5.4, -5.4, -0.3, -0.3, 0.3], "r²SCAN": [-5.8, -5.8, -5.8, -0.2, -0.2, 0.2]}, "relaxation_volume_Å3": {"HSE06": -4.7, "DD-r²SCAN": -4.6, "r²SCAN": -5.5}, "relaxation_volume_with_the_Fermi_level_at_the_conduction_band_Å3": {"HSE06": -10.7, "DD-r²SCAN": -10.3, "r²SCAN": -10.9}, "slopes_of_the_formation_energy": {"meV_per_%_of_biaxial_strain": {"(0 0 1), (0 1 0), (1 0 0)": {"HSE06": 52, "DD-r²SCAN": 53, "r²SCAN": 58}}, "meV_per_%_of_strain_under_uniaxial_stress": {"[1 1 0], [1 0 -1], [0 1 -1]": {"HSE06": 14, "DD-r²SCAN": 14, "r²SCAN": 17}, "[1 -1 0], [1 0 1], [0 1 1]": {"HSE06": 21, "DD-r²SCAN": 23, "r²SCAN": 23}}}}], "levels": [{"transition": "(+1/0)", "above_the_valence_band_eV": {"HSE06": 1.07, "DD-r²SCAN": 1.31, "r²SCAN": 0.95}, "growth_of_its_distance_from_the_valence_band_meV_per_GPa": {"HSE06": 18, "DD-r²SCAN": 20, "r²SCAN": 15}, "growth_of_its_distance_from_the_conduction_band_meV_per_GPa": {"HSE06": 19, "DD-r²SCAN": 15, "r²SCAN": 19}}, {"transition": "(0/-1)", "above_the_valence_band_eV": {"HSE06": 1.46, "DD-r²SCAN": 1.72, "r²SCAN": 1.3}, "growth_of_its_distance_from_the_valence_band_meV_per_GPa": {"HSE06": 31, "DD-r²SCAN": 29, "r²SCAN": 26}, "growth_of_its_distance_from_the_conduction_band_meV_per_GPa": {"HSE06": 6, "DD-r²SCAN": 6, "r²SCAN": 8}}], "agreement_of_the_methods": "Each of the defect's volumes and slopes has 3 methods. Of the 23 that aren't close to zero, they agree on every sign, and their range is a median 10% of the largest size. They agree on the order of the charges' volumes.", "series_in_HSE06": {"hydrostatic_pressure": {"volume_change_%": [-1.5, 0.0, 1.5], "pressure_GPa": [2.66, 0.0, -2.47], "band_gap_eV": [2.734, 2.637, 2.543], "charge_+1": {"change_in_formation_energy_meV": [-206, 0, 194], "the_same_at_the_conduction_band_meV": [-110, 0, 100], "mean_distance_from_Ni_to_its_6_nearest_O_Å": [1.917, 1.927, 1.936]}, "charge_0": {"change_in_formation_energy_meV": [-160, 0, 149], "mean_distance_from_Ni_to_its_6_nearest_O_Å": [2.015, 2.028, 2.041]}, "charge_-1": {"change_in_formation_energy_meV": [-79, 0, 71], "mean_distance_from_Ni_to_its_6_nearest_O_Å": [2.131, 2.145, 2.159]}, "(+1/0)_above_the_valence_band_eV": [1.118, 1.072, 1.027], "(0/-1)_above_the_valence_band_eV": [1.544, 1.462, 1.384]}, "biaxial_strain_on_(0 0 1)_unless_another_is_named": {"strain_%": [-2.0, -1.0, 0.0, 1.0, 2.0], "stress_GPa": [-5.54, -2.7, 0.0, 2.56, 4.99], "volume_change_per_unit_strain": 1.02, "band_gap_eV": [2.72, 2.685, 2.637, 2.558, 2.467], "rise_of_the_valence_top_beyond_its_mean_slope_meV": [38, 15, 0, 13, 33], "charge_+1": {"change_in_formation_energy_meV": [-249, -125, 0, 146, 293], "the_same_at_the_conduction_band_meV": [-166, -77, 0, 67, 122], "mean_distance_from_Ni_to_its_6_nearest_O_Å": [1.914, 1.92, 1.927, 1.933, 1.94]}, "charge_0": {"plane": ["(1 0 0)", "(1 0 0)", null, "(0 1 0)", "(0 1 0)"], "change_in_formation_energy_meV": [-257, -126, 0, 69, 129], "mean_distance_from_Ni_to_its_6_nearest_O_Å": [2.012, 2.02, 2.028, 2.04, 2.051]}, "charge_-1": {"change_in_formation_energy_meV": [-152, -70, 0, 36, 59], "mean_distance_from_Ni_to_its_6_nearest_O_Å": [2.126, 2.135, 2.145, 2.156, 2.167]}, "(+1/0)_above_the_valence_band_eV": [1.064, 1.071, 1.072, 0.995, 0.908], "(0/-1)_above_the_valence_band_eV": [1.567, 1.519, 1.462, 1.429, 1.393]}, "uniaxial_stress_along_[1 1 0]_unless_another_is_named": {"strain_%": [-1.0, 0.0, 1.0], "stress_GPa": [-1.81, 0.0, 1.74], "volume_change_per_unit_strain": 0.35, "band_gap_eV": [2.654, 2.637, 2.612], "rise_of_the_valence_top_beyond_its_mean_slope_meV": [5, 0, 3], "charge_+1": {"direction": ["[1 -1 0]", null, "[1 1 0]"], "change_in_formation_energy_meV": [-60, 0, 28], "the_same_at_the_conduction_band_meV": [-43, 0, 3], "mean_distance_from_Ni_to_its_6_nearest_O_Å": [1.924, 1.927, 1.929]}, "charge_0": {"direction": ["[1 -1 0]", null, "[1 1 0]"], "change_in_formation_energy_meV": [-79, 0, 1], "mean_distance_from_Ni_to_its_6_nearest_O_Å": [2.027, 2.028, 2.032]}, "charge_-1": {"direction": ["[1 -1 0]", null, "[1 1 0]"], "change_in_formation_energy_meV": [-28, 0, 10], "mean_distance_from_Ni_to_its_6_nearest_O_Å": [2.142, 2.145, 2.149]}, "(+1/0)_above_the_valence_band_eV": [1.053, 1.072, 1.045], "(0/-1)_above_the_valence_band_eV": [1.514, 1.462, 1.471]}}, "run_times": ["HSE06 relaxation and search for lower states of the perfect supercell, in the DFT code (160 atoms): 33 s on one H200.", "HSE06 relaxation and search for lower states, in the DFT code, 3 runs (160 atoms): 2,167 to 3,870 s each on 16 vCPUs (AMD EPYC 9755, Intel Xeon, Intel Xeon Platinum 8259CL).", "HSE06 relaxations and searches for lower states under strain of the perfect supercell, in the DFT code (160 atoms): 53 s on one H100.", "HSE06 relaxations and searches for lower states under strain of the perfect supercell, in the DFT code, 5 runs (160 atoms): 62 to 116 s each on one H200.", "HSE06 relaxations and searches for lower states under strain, in the DFT code, 3 runs (160 atoms): 9,758 to 18,241 s each on 16 vCPUs (Intel Xeon).", "DD-r²SCAN relaxation and search for lower states of the perfect supercell, in the DFT code (160 atoms): 50 s on one H100.", "DD-r²SCAN relaxation and search for lower states, in the DFT code, 3 runs (160 atoms): 55 to 85 s each on one H100.", "r²SCAN relaxation and search for lower states of the perfect supercell, in the DFT code (160 atoms): 91 s on 16 vCPUs (AMD EPYC).", "r²SCAN relaxation and search for lower states, in the DFT code, 3 runs (160 atoms): 394 to 479 s each on 16 vCPUs (Intel Xeon)."]}